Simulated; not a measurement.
{"reaction": "GeH2Cl2 + H2 → GeH3Cl + HCl", "what": "Hydrogenolysis in the gas: one H of H2 takes the place of Cl on Ge, and that leaves with the other.", "about": "One reaction of two uncharged molecules in the gas. The first is a precursor for atomic layer or chemical vapour deposition, a fragment of one or the product of its earlier exchanges, and the other a co-reactant, etchant, by-product or radical that it may meet. Such reactions run where doses overlap, and are only analogues of those on a surface. The reaction was listed by rule, so the same pair may react faster in another way, and its molecules may never have been made. Each is taken as a monomer, though some, such as BH3 and many of Al's, dimerise. Formulas show which atoms are joined, and no multiple bonds.", "method": {"program": "PySCF 2.15.1, in Gaussian basis sets with density fitting. Elements beyond Kr have scalar-relativistic core potentials, and lighter ones no relativity.", "search": "The learned potential OrbMol-v2 searched each molecule's shapes, conformers and spins. It sought the path from random guesses with the bonds half made, and by drawing the free molecules together, and followed each saddle down on both sides. Isomers of one complex are taken to interconvert freely.", "structures": "The lowest few forms of each molecule and the lowest path's saddles were relaxed in ωB97X-D3(BJ), in def2-TZVP with def2-SVP on C and H. So were that path's intermediates, and the reactants' complex and the deepest one where the potential binds them by over 34 kJ/mol, in one whole spin. That functional also gave the harmonic vibrations (by finite differences), the dipoles, the Mayer bond orders and the Hirshfeld charges, whose free atoms are spherical, spin-restricted Hartree–Fock ones.", "energies": "Single points on those structures in def2-TZVPD, with no counterpoise correction. ωB97M-V is the main method, and each molecule has the spin that is lowest in it. Open shells are unrestricted, and so is a singlet saddle, pair's complex or molecule with a partly filled d shell, where ωB97X-D3(BJ) finds that lower. Those states were tested for stability only in that functional, from which the others start. The d⁰ molecules of Cr, Ru and Os were tested too, unless a doubt says otherwise, but are taken as open shells only where all four functionals prefer that by 8 kJ/mol or more, since exact exchange favours it. Other singlet molecules are restricted and untested. r²SCAN has no exact exchange, and usually puts barriers too low. Spin–orbit coupling is left out, but for the levels of free O, OH and halogen atoms, which are from separate first-order PBE0 runs in our DFT code.", "CCSD(T)": "On restricted Hartree–Fock orbitals with a frozen core, in def2-TZVPP, plus MP2's change on going to def2-QZVPP. It isn't extrapolated to a complete basis. Transition metals' outer s and p shells, and the d shells of Ga to Br and In to I, are correlated in these valence bases with no counterpoise correction, which overbinds their saddles and complexes (by up to 26 kJ/mol, or 39%, in a few tests in MP2).", "thermal_terms": "Ideal gases at 1 bar, of rigid rotors with unscaled harmonic vibrations, each in one conformer. The entropy of modes under about 100 cm⁻¹ is damped by Grimme's formula. All the methods share these terms.", "rates": "Transition-state theory from the free reactants over each saddle, with Eckart's tunnelling. That is in series with their meeting, as hard spheres 5 Å across, and with the products' parting, by detailed balance with such a meeting (or for a single product, with its falling apart at kT/h). They're forward rates, in the limit of high pressure, with any complex in a steady state. An error of 10 kJ/mol changes one eightfold at 300 °C. The shared entropies' error can be tenfold too, and isn't in the spread."}, "known_errors": ["Against measurements on small molecules, ωB97M-V missed three of our five marks. Its reaction enthalpies are off by 7 kJ/mol on average (8%) in 27 cases with no transition metal, which passed, and by 20 (24%) in 14 with one, which missed. Its 16 rates of abstraction are off threefold on average, which passed. Its 12 other rates are off twentyfold, and their changes between like cases by 106%, which missed. The worst are its only two of transition metals: Ti(NMe2)4 with NH3 is ten million times too slow, for no known reason, and Fe(CO)4 with H2, which changes spin, 20,000 times too fast. Its 20 activation energies are off by 7 kJ/mol (42%), which missed. In that order CCSD(T), which lacks that Ti case, is off by 6%, 16%, elevenfold, eightfold and 21%. Four more cases have no calculated rate. Nearly all the rates are of silanes and germanes, and none is of Mo, W, Ru, Rh or Ir, nor of an exchange between centres, a silylation, an addition to an oxo or a transfer of O.", "In 47 random cases with a rate, most of them small, a separate search from other random starts gave one over ten times higher in 1 (2%), by 300,000 times, and over ten times lower in 2.", "DFT refines only the potential's lowest saddle for a stage, unless that fails. "], "molecules": {"GeH2Cl2": {"spin": "singlet", "reacting_bonds": ["Ge–Cl 2.14 Å, order 1.05"], "charges_e": ["Ge +0.38"], "dipole_D": 2.02, "symmetry_number": 2}, "H2": {"spin": "singlet", "reacting_bonds": ["H–H 0.76 Å, order 1.00"], "dipole_D": 0.0, "symmetry_number": 2}, "GeH3Cl": {"spin": "singlet", "reacting_bonds": ["Ge–H 1.53 Å, order 0.95"], "charges_e": ["Ge +0.33"], "dipole_D": 2.04, "symmetry_number": 3}, "HCl": {"spin": "singlet", "reacting_bonds": ["H–Cl 1.28 Å, order 0.99"], "dipole_D": 1.26, "symmetry_number": 1}}, "reaction_enthalpy_at_298_K_kJ_mol": {"ωB97M-V": 57.0, "PW6B95-D3(BJ)": 60.2, "PBE0-D3(BJ)": 56.9, "r²SCAN-D4": 62.7, "CCSD(T)": 55.2, "range": "7.5 kJ/mol, 13% of their mean size", "signs": "agree"}, "of_which_zero_point_kJ_mol": 6.9, "reaction_entropy_at_298_K_J_mol_K": 19.7, "ωB97M-V_reaction_free_energy_at_1_bar_kJ_mol": {"100 °C": 49.7, "200 °C": 48.1, "300 °C": 46.7, "400 °C": 45.4}, "paths": [{"whole_spin": "singlet", "tries": 192, "path": "The lowest found. A lower one may exist.", "stages": [{"saddle_between": "the reactants' complex and the products' complex, by descents in DFT", "imaginary_mode_cm-1": "873i", "enthalpy_over_the_free_reactants_at_298_K_kJ_mol": {"ωB97M-V": 206.0, "PW6B95-D3(BJ)": 199.9, "PBE0-D3(BJ)": 188.3, "r²SCAN-D4": 189.3, "CCSD(T)": 213.3, "range": "25.0 kJ/mol, 13% of their mean size", "signs": "agree"}, "of_which_zero_point_kJ_mol": 9.6, "entropy_at_298_K_J_mol_K": -110.8, "parting": ["Ge–Cl 2.55 Å, order 0.53", "H–H 0.90 Å, order 0.49"], "forming": ["Ge–H 1.78 Å, order 0.40", "H–Cl 1.75 Å, order 0.27"], "other_bonds_between_the_two": ["Ge–H 1.88 Å, order 0.20"], "charge_on_the_first_reactants_atoms_e": -0.11, "structure_Å": "Cl 0.00 0.00 0.00; Ge -0.53 1.23 -2.16; H 0.96 1.46 -2.32; H -1.37 0.03 -2.56; Cl -1.39 2.84 -3.36; H -1.24 2.15 -0.82; H -0.87 1.48 -0.33"}]}], "rates": {"°C": [100, 200, 300, 400], "log10_rate_constant_cm3_per_molecule_and_s": {"ωB97M-V": [-40.8, -34.7, -30.6, -27.8], "PW6B95-D3(BJ)": [-40.0, -34.0, -30.1, -27.3], "PBE0-D3(BJ)": [-38.3, -32.7, -29.0, -26.4], "r²SCAN-D4": [-38.5, -32.8, -29.1, -26.5], "CCSD(T)": [-41.8, -35.5, -31.3, -28.4], "range": [3.5, 2.8, 2.3, 2.0]}, "ωB97M-V_log10_chance_per_collision": [-32.0, -25.9, -21.9, -19.1], "ωB97M-V_limited_at_300_°C_by": "a saddle", "ωB97M-V_tunnelling_factor_at_the_highest_saddle": [1.7, 1.4, 1.2, 1.2]}, "run_times": ["search over shapes, conformers and spins, with the learned potential OrbMol-v2, 4 runs (2 to 5 atoms): 10 to 19 s each on 4 vCPUs (AMD EPYC, Intel Xeon).", "ωB97X-D3(BJ) relaxations and vibrations, and single points in four functionals, in PySCF, 4 runs (2 to 5 atoms): 8 to 138 s each on 4 vCPUs (AMD EPYC).", "search for a reaction's path, with the learned potential OrbMol-v2, 2 runs (7 atoms): 119 to 250 s each on 16 vCPUs (AMD EPYC).", "ωB97X-D3(BJ) saddle search and vibrations, and single points in four functionals, in PySCF (7 atoms): 545 s on 4 vCPUs (AMD EPYC).", "CCSD(T) in a triple-zeta basis, and MP2 in that and a quadruple-zeta one, in PySCF (7 atoms): 148 s on 8 vCPUs (AMD EPYC).", "CCSD(T) in a triple-zeta basis, and MP2 in that and a quadruple-zeta one, in PySCF, 4 runs (2 to 5 atoms): 4 to 111 s each on 4 vCPUs (AMD EPYC)."]}